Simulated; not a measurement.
{"material": "amorphous Ge₂₇Si₁₈Se₅₅", "family": "chalcogenide glasses", "design": {"Ge": 27, "As": 0, "Sb": 0, "Si": 18, "Ga": 0, "chalcogens": {"Se": 100}}, "nominal_atomic_percent": {"Ge": 27, "Si": 18, "Se": 55.0}, "method": "One small cell of this glass, which a learned potential quenched from the melt. r²SCAN-D3 in the DFT code relaxed the atoms without spin, in a cell whose volume the potential had set, and HSE06 was run on the result. A gap lies between a cell's highest filled and lowest empty levels at Γ. The gap without tail states leaves about four orbitals per hundred atoms out of each band. The formation energy is from the elements' crystals, with no correction. The quench is many orders of magnitude faster than any real melt's, and the glass has no hydrogen or pores, so a deposited film may be denser or lighter. This composition may crystallise or unmix when it is really melted. In tests r²SCAN-D3 lowered the potential's resting cells by 20 to 75 meV/atom, so the potential's structures are approximate.", "check_against_measurements": "None of these values has been checked against measurements.", "atoms_in_the_cell": {"Ge": 22, "Se": 45, "Si": 15}, "shows_crystalline_order": false, "formation_energy_ev_per_atom": -0.202, "r2scan_gap_ev": 1.0, "r2scan_gap_without_tail_states_ev": 1.63, "hse06_gap_ev": 1.329, "hse06_gap_without_tail_states_ev": 2.024, "relaxation": {"converged": true, "steps": 16, "energy_change_ev": -3.18, "largest_force_left_ev_per_angstrom": 0.056}, "structure_from_the_learned_potential": {"cubic_cell_side_angstrom": 13.348, "positions_angstrom": {"Ge": [[3.587, 2.925, 12.646], [5.448, 5.16, 3.574], [6.487, 9.361, 4.452], [2.839, 9.053, 4.323], [10.16, 12.584, 10.276], [9.982, 7.693, 7.994], [3.599, 12.021, 6.385], [8.89, 0.85, 2.499], [8.226, 7.355, 5.11], [6.601, 1.634, 3.604], [5.874, 10.998, 6.279], [2.923, 11.832, 11.81], [12.733, 2.549, 7.725], [11.216, 1.928, 13.2], [2.436, 9.059, 8.252], [2.571, 5.635, 6.007], [8.052, 11.356, 13.274], [11.554, 5.725, 5.422], [4.358, 0.581, 2.853], [2.704, 9.512, 10.739], [1.515, 10.689, 5.76], [1.282, 2.306, 11.587]], "Se": [[8.33, 10.755, 3.574], [2.118, 6.477, 8.5], [0.186, 13.348, 7.254], [5.942, 3.452, 5.526], [9.477, 2.654, 6.64], [8.755, 5.213, 3.978], [4.963, 8.503, 11.255], [4.234, 7.491, 5.515], [4.375, 10.698, 3.236], [6.712, 5.472, 12.572], [1.728, 2.797, 9.119], [10.546, 8.081, 5.56], [5.177, 5.228, 9.449], [1.881, 11.432, 0.649], [10.23, 11.686, 7.97], [0.744, 12.076, 3.87], [7.819, 6.223, 7.292], [8.787, 4.107, 10.124], [12.935, 0.585, 1.027], [6.42, 3.368, 1.802], [0.457, 7.042, 5.381], [5.704, 11.717, 13.104], [6.715, 10.439, 8.456], [11.044, 7.293, 11.22], [3.351, 0.965, 5.254], [13.056, 9.191, 8.523], [10.359, 2.894, 2.101], [8.553, 10.083, 11.293], [2.166, 8.039, 2.241], [1.275, 7.997, 11.914], [10.592, 13.165, 3.869], [3.157, 4.334, 2.971], [7.215, 12.999, 6.048], [9.098, 0.173, 0.122], [0.012, 2.417, 4.311], [11.669, 5.666, 8.052], [3.0, 5.284, 12.448], [6.639, 8.231, 1.246], [5.535, 2.12, 11.408], [3.717, 12.826, 8.686], [7.812, 0.513, 9.656], [10.33, 8.685, 1.19], [0.845, 13.192, 10.946], [12.144, 10.636, 11.854], [11.318, 1.687, 9.694]], "Si": [[1.734, 0.518, 8.927], [1.059, 0.569, 5.133], [8.357, 9.715, 1.6], [9.225, 2.241, 8.904], [10.406, 9.202, 12.314], [4.854, 6.158, 11.498], [8.039, 4.329, 5.957], [11.908, 1.36, 2.879], [12.79, 8.703, 10.806], [5.153, 9.509, 0.033], [6.595, 4.047, 10.789], [3.269, 9.804, 1.358], [0.091, 7.057, 7.649], [8.051, 12.216, 7.995], [4.162, 2.757, 1.686]]}}, "structure_relaxed_by_dft": {"cubic_cell_side_angstrom": 13.348, "positions_angstrom": {"Ge": [[3.403, 2.822, 12.715], [5.32, 5.375, 3.449], [6.317, 9.178, 4.274], [2.788, 9.006, 4.418], [10.157, 12.444, 10.259], [10.373, 8.04, 8.254], [3.543, 11.88, 6.397], [8.716, 0.764, 2.919], [8.179, 7.546, 5.543], [6.58, 1.951, 3.812], [5.844, 10.909, 6.147], [3.223, 12.089, 11.569], [12.766, 2.473, 7.577], [10.865, 1.77, 13.255], [3.417, 8.927, 7.961], [2.509, 5.421, 6.07], [8.078, 11.526, 13.273], [11.401, 5.803, 5.696], [4.631, 0.532, 2.891], [2.856, 9.747, 10.299], [1.649, 10.163, 6.405], [1.044, 2.392, 11.557]], "Se": [[8.249, 10.637, 3.691], [2.317, 6.642, 8.457], [0.292, 0.06, 7.114], [5.76, 3.739, 5.606], [9.268, 2.695, 6.609], [8.672, 5.471, 4.208], [4.954, 8.485, 11.313], [4.179, 7.035, 5.248], [4.238, 10.706, 3.312], [6.692, 5.509, 12.525], [1.658, 2.87, 9.02], [10.645, 8.218, 5.746], [5.085, 5.172, 9.458], [2.052, 11.514, 0.349], [10.247, 11.472, 7.895], [0.551, 11.893, 3.72], [7.917, 6.19, 7.629], [8.647, 3.807, 10.346], [12.58, 0.344, 0.937], [6.413, 3.199, 1.696], [0.441, 7.0, 5.474], [5.71, 11.631, 13.166], [6.68, 10.396, 8.381], [11.194, 7.345, 11.458], [3.381, 0.741, 5.138], [12.826, 9.215, 8.527], [10.277, 2.713, 2.257], [8.662, 10.136, 11.328], [1.856, 8.319, 2.275], [1.493, 8.153, 11.624], [10.588, 13.214, 4.277], [3.118, 4.431, 2.893], [7.215, 12.925, 5.916], [8.706, 0.394, 12.93], [0.191, 2.281, 4.071], [11.854, 5.791, 8.336], [2.917, 5.267, 12.509], [6.844, 8.238, 1.12], [5.362, 2.03, 11.451], [3.883, 13.061, 8.515], [7.863, 0.372, 9.462], [10.502, 9.076, 1.276], [0.946, 13.256, 10.786], [12.23, 10.744, 11.764], [11.32, 1.699, 9.509]], "Si": [[1.828, 0.593, 8.778], [1.134, 0.313, 4.755], [8.406, 9.881, 1.622], [9.197, 2.198, 8.837], [10.532, 9.331, 12.365], [4.746, 6.104, 11.511], [7.862, 4.508, 6.105], [11.862, 1.143, 2.942], [12.879, 8.761, 10.831], [5.157, 9.433, 0.137], [6.415, 3.937, 10.877], [3.207, 9.903, 1.382], [0.253, 7.15, 7.741], [8.089, 12.084, 7.803], [4.149, 2.694, 1.799]]}}, "run_times": ["a learned potential's quench at 0.5 K/ps in LAMMPS, 4 melts to a run, 4 runs (400 atoms): 4,458 to 8,470 s each on 4 vCPUs (AMD EPYC, Intel Xeon).", "a learned potential's quench of 6 small cells in LAMMPS (78 atoms): 211 s on 4 vCPUs (AMD EPYC).", "r²SCAN-D3 relaxation, 6 runs (78 to 82 atoms): 136 to 207 s each on 16 vCPUs (AMD EPYC, Intel Xeon).", "r²SCAN-D3 single point, 6 runs (78 to 82 atoms): 12 to 34 s each on 16 vCPUs (AMD EPYC, Intel Xeon).", "HSE06 single point, 6 runs (78 to 82 atoms): 24 to 94 s each on 16 vCPUs (AMD EPYC, Intel Xeon)."]}